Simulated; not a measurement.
{"material": "Cmcm BaPd(010) on P6₃mc AlN(10-10)", "family": "metals on semiconductors and insulators", "design": {"substrate": "AlN", "film": "BaPd", "fit": 1}, "method": "One abrupt interface between two stoichiometric slabs in vacuum, at 0 K, with the film strained to the substrate. Indices are on the axes of each space group's standard setting. Each crystal was relaxed beforehand in r²SCAN+rVV10 in VASP. The learned potential PET-MAD ranked its faces and endings, and with D3 chose the arrangement, and but for magnetic metals and some other magnets set the film's thinning and inner displacements and each slab's far face, which DFT holds as they are. r²SCAN+rVV10 in our DFT code (PAW, 480 eV, dipole correction) relaxed up to 6 Å on each side of the interface, and the same atoms of each slab alone, for up to three pairs of endings. The values are those of the pair with the highest work of separation less the cost of its two cuts, which is the potential's less what the bare slabs gain in DFT. Band edges are those of the unstrained bulk crystals in HSE06, plus any spin–orbit shift from r²SCAN in VASP, lined up by the atoms' potentials in each slab's middle, and followed to the interface along any field there.", "check_against_measurements": {"summary": "The barriers were compared with published measurements on 249 pairs, whatever face was measured and with a pair's two barriers related by its measured gap, and were 0.45 eV off for electrons and 0.53 for holes (root mean square), with the largest misses on wide gaps. Their differences between two substrates under one metal beat predicting none, though for electrons only narrowly without the gaps of over 5 eV, but those between two metals on one substrate didn't: they were 0.44 eV off against 0.38, though 70% of those measured at 0.2 eV or more had the right sign. The works were compared with those of 62 pairs, mostly from liquid drops on ceramics or glass and then raised by 28% (the median by which the solid metals' calculated surface energies exceed their liquids' measured surface tensions), and were 0.76 J/m² too high on average, most of all on nitrides, SiC and diamond, and their differences were worse than predicting none (1.04 against 0.54 J/m²). The dipole is unchecked. Where two metals' barriers were calculated to differ by 0.65 eV or more, the measured difference was typically a third of that, so a ranking of metals is the calculation's, and may not hold in real contacts. The 25 electron barriers that were calculated at 0.6 eV or less, with 1.5 eV or more for holes, were 0.5 eV too low on average. About a fifth of the library was added after this comparison: most of its magnets, ordered alloys and semimetals, every crystal of over 24 atoms, and those with Pr, Nd or a noble gas. Eleven electron barriers with those metals, seven of them Cr's, were then 0.77 eV off, or 0.43 without Cr on BN, which was 2.2 eV too low. Three more were stopped unfinished.", "properties": {"electron barrier": {"bar": "missed, with an error in a change of substrate of 0.63 eV, against a bar of 0.40 and 1.31 for predicting no change", "least_change_taken_as_resolved": "0.65 eV"}, "hole barrier": {"bar": "missed, with an error in a change of substrate of 0.80 eV, against a bar of 0.40 and 1.71 for predicting no change", "least_change_taken_as_resolved": "0.8 eV"}}, "failed": {"a barrier's change between two metals on one substrate": "an error of 0.44 eV, against a bar of 0.40 and 0.38 for predicting no change", "work of separation": "an error in a change of 1.04 J/m², against a bar of 0.45 and 0.54 for predicting no change"}}, "known_limit": "Against measurements of liquid metals on crystals with a gap, this method's works of separation did worse than predicting no change. They are those of ideal, clean faces, and can be many times the measured ones, above all on diamond, SiC and nitrides.", "warnings": ["Nothing tests how far the two crystals would react in time, or whether this interface could be grown. Other faces, endings or oxygen contents can give very different values."], "substrate": {"formula": "AlN", "space_group": "P6_3mc", "lattice_lengths_A": [3.102, 3.102, 4.972], "face": "(10-10)", "cells_in_the_ending": 1, "outer_planes_before_relaxing": "AlN, AlN at 0.9 Å, AlN at 2.7 Å", "on_the_relaxed_bare_face": "each element's outermost atom lies at a depth of 0.0 Å for N and 0.2 Å for Al", "hse06_gap_eV": 5.64, "r2scan_rvv10_gap_without_spin_orbit_coupling_eV": 4.88, "spin_orbit_coupling_included": false, "bare_ionisation_energy_eV": 6.85, "bare_electron_affinity_eV": 1.21}, "film": {"formula": "BaPd", "space_group": "Cmcm", "lattice_lengths_A": [4.395, 11.812, 4.611], "face": "(010)", "cells_in_the_ending": 1, "outer_planes_before_relaxing": "Ba, Pd at 0.8 Å, Pd at 2.5 Å", "on_the_relaxed_bare_face": "each element's outermost atom lies at a depth of 0.0 Å for Ba and 1.0 Å for Pd", "note": "The lattice lengths are the unstrained crystal's, and the bare levels the strained film's.", "bare_work_function_eV": 2.19}, "fit": "3 cells of BaPd(010) on 4 of AlN(10-10), with [10-1] along [1-210], in 61.7 Å² and 136 atoms; the film is strained by +4.9% and −3.3% in the plane and −0.7% along its normal", "values": {"electron_barrier_eV": 3.07, "hole_barrier_eV": 2.58, "work_of_separation_J_per_m2": 1.18, "shortest_distance_across_A": 2.75, "interface_dipole_eV": -2.08}, "standard_errors": {}, "definitions": {"electron_barrier_eV": "The substrate's conduction edge less the Fermi level.", "hole_barrier_eV": "The Fermi level less the substrate's valence edge.", "work_of_separation_J_per_m2": "The energy to part the interface into two relaxed slabs, with the film still strained.", "shortest_distance_across_A": "The shortest distance between an atom of the substrate and one of the film.", "interface_dipole_eV": "How far joining raises the film's levels against the substrate's, from where a common vacuum level puts them."}, "search": ["the learned potential PET-MAD, with D3's dispersion, relaxed 32 placings, and has a work of separation of 1.28 J/m² for this one", "AlN ends, before relaxing and in one cell of its face, in AlN, AlN at 0.9 Å, AlN at 2.7 Å", "BaPd ends, before relaxing and in one cell of its face, in Ba, Pd at 0.8 Å, Pd at 2.5 Å"], "other_endings": [], "bonding": "shortest distance across 2.75 Å (Ba–N, the film's atom first); contacts within 1.17 times their covalent radii and 0.7 Å of both atoms' shortest: Ba–N 11.3 per nm² at 2.75–3.16 Å, Pd–Al 6.5 per nm² at 2.81–2.94 Å, Ba–Al 11.3 per nm² at 3.15–3.51 Å", "structure": {"cell_A": [[-6.203, 0.0, 0.0], [-3.102, -9.944, 0.0], [0.0, 0.0, 43.2]], "symbols": "Al N Al N Al N Al N Al N Al N Al N Al N Al N Al N Al N Al N Al N Al N Al N Al N Al N Al N Al N Al N Al N Al N Al N Al N Al N Al N Al N Al N Al N Al N Al N Al N Al N Al N Al N Al N Al N Al N Al N Al N Al N Al N Al N Al N Al N Al N Al N Al N Al N Al N Al N Al N Al N Al N Al N Al N Ba Pd Pd Ba Ba Pd Pd Ba Ba Pd Pd Ba Ba Pd Pd Ba Ba Pd Pd Ba Ba Pd Pd Ba", "substrate_atoms": 112, "positions_from_the_learned_potential_A": [[-3.1, -0.13, 7.67], [-3.1, -1.88, 7.48], [-4.65, -2.47, 8.24], [-4.65, -4.37, 8.31], [-4.65, -0.02, 10.15], [-4.65, -1.91, 10.12], [-6.2, -2.48, 11.0], [-6.2, -4.39, 11.0], [-3.1, -0.01, 12.8], [-3.1, -1.91, 12.8], [-4.65, -2.49, 13.69], [-4.65, -4.39, 13.69], [-4.65, -0.01, 15.48], [-4.65, -1.91, 15.48], [-6.2, -2.49, 16.38], [-6.2, -4.39, 16.38], [-3.1, -0.01, 18.17], [-3.1, -1.91, 18.17], [-4.65, -2.49, 19.06], [-4.65, -4.39, 19.06], [-4.64, -0.0, 20.85], [-4.63, -1.9, 20.86], [-6.2, -2.51, 21.67], [-6.2, -4.4, 21.73], [-3.1, -0.0, 23.66], [-3.1, -1.92, 23.7], [-4.78, -2.54, 24.37], [-4.66, -4.39, 24.44], [-6.21, -0.13, 7.67], [-6.2, -1.88, 7.48], [-1.55, -2.47, 8.24], [-1.55, -4.37, 8.31], [-1.55, -0.02, 10.15], [-1.55, -1.91, 10.12], [-3.1, -2.48, 11.0], [-3.1, -4.39, 11.0], [-6.2, -0.01, 12.8], [-6.2, -1.91, 12.8], [-1.55, -2.49, 13.69], [-1.55, -4.39, 13.69], [-1.55, -0.01, 15.48], [-1.55, -1.91, 15.48], [-3.1, -2.49, 16.38], [-3.1, -4.39, 16.38], [-6.2, -0.01, 18.17], [-6.2, -1.91, 18.17], [-1.55, -2.49, 19.06], [-1.55, -4.39, 19.06], [-1.56, -0.0, 20.85], [-1.57, -1.9, 20.86], [-3.1, -2.49, 21.78], [-3.1, -4.38, 21.76], [-3.1, -9.93, 23.46], [-6.21, -1.87, 23.43], [-1.44, -2.55, 24.35], [-1.54, -4.39, 24.45], [-3.1, -5.11, 7.67], [-3.1, -6.86, 7.48], [-4.65, -7.44, 8.24], [-4.65, -9.34, 8.31], [-4.65, -4.99, 10.15], [-4.65, -6.88, 10.12], [-6.2, -7.45, 11.0], [-6.2, -9.36, 11.0], [-3.1, -4.98, 12.8], [-3.1, -6.88, 12.8], [-4.65, -7.47, 13.69], [-4.65, -9.36, 13.69], [-4.65, -4.98, 15.48], [-4.65, -6.88, 15.48], [-6.2, -7.47, 16.38], [-6.2, -9.36, 16.38], [-3.1, -4.98, 18.17], [-3.1, -6.88, 18.17], [-4.65, -7.47, 19.06], [-4.65, -9.36, 19.06], [-4.64, -4.97, 20.85], [-4.67, -6.87, 20.86], [-6.2, -7.49, 21.77], [-6.2, -9.38, 21.8], [-3.1, -4.96, 23.57], [-3.1, -6.85, 23.45], [-4.55, -7.55, 24.37], [-4.6, -9.37, 24.41], [-6.21, -5.11, 7.67], [-6.2, -6.86, 7.48], [-7.75, -7.44, 8.24], [-7.76, -9.34, 8.31], [-7.76, -4.99, 10.15], [-7.76, -6.88, 10.12], [-3.1, -7.45, 11.0], [-3.1, -9.36, 11.0], [-6.2, -4.98, 12.8], [-6.2, -6.88, 12.8], [-7.75, -7.47, 13.69], [-7.75, -9.36, 13.69], [-7.75, -4.98, 15.48], [-7.75, -6.88, 15.48], [-3.1, -7.47, 16.38], [-3.1, -9.36, 16.38], [-6.2, -4.98, 18.17], [-6.2, -6.88, 18.17], [-7.75, -7.47, 19.06], [-7.75, -9.36, 19.06], [-1.56, -4.98, 20.85], [-7.73, -6.87, 20.86], [-3.1, -7.47, 21.68], [-3.1, -9.35, 21.69], [-6.2, -4.96, 23.53], [-6.2, -6.87, 23.68], [-7.84, -7.57, 24.3], [-7.8, -9.37, 24.41], [-3.27, -6.12, 35.72], [-3.28, -2.81, 34.72], [-1.72, -4.46, 33.24], [-4.83, -4.47, 32.41], [-1.88, -4.67, 30.08], [-5.29, -4.09, 29.17], [-3.09, -6.84, 26.64], [-6.21, -5.66, 26.56], [-6.38, -9.44, 35.72], [-6.38, -6.12, 34.72], [-4.82, -7.78, 33.24], [-7.93, -7.79, 32.41], [-4.65, -7.5, 29.73], [-7.82, -7.6, 28.88], [-6.07, -9.68, 28.58], [-3.14, -9.73, 26.67], [-6.38, -2.81, 35.72], [-3.28, -9.44, 34.72], [-4.82, -1.15, 33.24], [-1.72, -1.16, 32.41], [-4.87, -1.21, 29.99], [-1.45, -1.9, 29.01], [-6.19, -2.62, 26.8], [-3.16, -3.69, 26.8]], "relaxed_positions_A": [[-3.1, -0.13, 7.67], [-3.1, -1.88, 7.48], [-4.65, -2.47, 8.24], [-4.65, -4.37, 8.31], [-4.65, -0.02, 10.15], [-4.65, -1.91, 10.12], [-6.2, -2.48, 11.0], [-6.2, -4.39, 11.0], [-3.1, -0.01, 12.8], [-3.1, -1.91, 12.8], [-4.65, -2.49, 13.69], [-4.65, -4.39, 13.69], [-4.65, -0.01, 15.48], [-4.65, -1.91, 15.48], [-6.2, -2.49, 16.38], [-6.2, -4.39, 16.38], [-3.1, -0.01, 18.17], [-3.1, -1.91, 18.17], [-4.65, -2.49, 19.06], [-4.65, -4.39, 19.06], [-4.64, -0.0, 20.86], [-4.63, -1.9, 20.86], [-6.2, -2.5, 21.68], [-6.2, -4.4, 21.73], [-3.09, 0.01, 23.68], [-3.1, -1.91, 23.69], [-4.78, -2.53, 24.39], [-4.66, -4.37, 24.42], [-6.21, -0.13, 7.67], [-6.2, -1.88, 7.48], [-1.55, -2.47, 8.24], [-1.55, -4.37, 8.31], [-1.55, -0.02, 10.15], [-1.55, -1.91, 10.12], [-3.1, -2.48, 11.0], [-3.1, -4.39, 11.0], [-6.2, -0.01, 12.8], [-6.2, -1.91, 12.8], [-1.55, -2.49, 13.69], [-1.55, -4.39, 13.69], [-1.55, -0.01, 15.48], [-1.55, -1.91, 15.48], [-3.1, -2.49, 16.38], [-3.1, -4.39, 16.38], [-6.2, -0.01, 18.17], [-6.2, -1.91, 18.17], [-1.55, -2.49, 19.06], [-1.55, -4.39, 19.06], [-1.56, -0.0, 20.86], [-1.57, -1.9, 20.86], [-3.1, -2.49, 21.8], [-3.1, -4.38, 21.76], [-3.11, -9.92, 23.49], [-6.21, -1.86, 23.43], [-1.44, -2.54, 24.37], [-1.54, -4.38, 24.44], [-3.1, -5.11, 7.67], [-3.1, -6.86, 7.48], [-4.65, -7.44, 8.24], [-4.65, -9.34, 8.31], [-4.65, -4.99, 10.15], [-4.65, -6.88, 10.12], [-6.2, -7.45, 11.0], [-6.2, -9.36, 11.0], [-3.1, -4.98, 12.8], [-3.1, -6.88, 12.8], [-4.65, -7.47, 13.69], [-4.65, -9.36, 13.69], [-4.65, -4.98, 15.48], [-4.65, -6.88, 15.48], [-6.2, -7.47, 16.38], [-6.2, -9.36, 16.38], [-3.1, -4.98, 18.17], [-3.1, -6.88, 18.17], [-4.65, -7.47, 19.06], [-4.65, -9.36, 19.06], [-4.64, -4.97, 20.86], [-4.67, -6.87, 20.86], [-6.19, -7.48, 21.8], [-6.2, -9.38, 21.8], [-3.1, -4.95, 23.58], [-3.1, -6.84, 23.44], [-4.54, -7.52, 24.42], [-4.6, -9.35, 24.42], [-6.21, -5.11, 7.67], [-6.2, -6.86, 7.48], [-7.75, -7.44, 8.24], [-7.76, -9.34, 8.31], [-7.76, -4.99, 10.15], [-7.76, -6.88, 10.12], [-3.1, -7.45, 11.0], [-3.1, -9.36, 11.0], [-6.2, -4.98, 12.8], [-6.2, -6.88, 12.8], [-7.75, -7.47, 13.69], [-7.75, -9.36, 13.69], [-7.75, -4.98, 15.48], [-7.75, -6.88, 15.48], [-3.1, -7.47, 16.38], [-3.1, -9.36, 16.38], [-6.2, -4.98, 18.17], [-6.2, -6.88, 18.17], [-7.75, -7.47, 19.06], [-7.75, -9.36, 19.06], [-1.56, -4.98, 20.86], [-7.73, -6.88, 20.86], [-3.1, -7.47, 21.69], [-3.1, -9.35, 21.69], [-6.2, -4.95, 23.54], [-6.2, -6.86, 23.69], [-7.85, -7.54, 24.33], [-7.8, -9.35, 24.41], [-3.31, -6.13, 35.88], [-3.32, -2.81, 34.87], [-1.76, -4.47, 33.4], [-4.86, -4.48, 32.57], [-1.92, -4.66, 30.19], [-5.38, -4.01, 29.18], [-3.13, -6.81, 26.75], [-6.25, -5.66, 26.61], [-6.42, -9.44, 35.88], [-6.42, -6.13, 34.87], [-4.86, -7.78, 33.4], [-7.97, -7.79, 32.57], [-4.73, -7.52, 29.85], [-7.85, -7.65, 28.96], [-6.05, -9.73, 28.56], [-3.12, -9.71, 26.71], [-6.42, -2.81, 35.88], [-3.32, -9.44, 34.87], [-4.86, -1.15, 33.4], [-1.76, -1.16, 32.57], [-4.88, -1.17, 30.11], [-1.43, -1.93, 29.04], [-6.19, -2.62, 26.83], [-3.16, -3.67, 26.85]], "largest_force_eV_per_A": 0.074}, "run_times": ["structure search with the learned potential PET-MAD and D3 (136 atoms): 349 s on 16 vCPUs (AMD EPYC).", "r²SCAN+rVV10 potentials and edges of a bulk crystal in our DFT code (4 atoms): 4 s on 16 vCPUs (AMD EPYC).", "HSE06 band edges of a bulk crystal in our DFT code (4 atoms): 8 s on 16 vCPUs (Intel Xeon).", "r²SCAN+rVV10 relaxation of a slab in our DFT code, 2 runs (112 to 136 atoms): 61 to 330 s each on 16 vCPUs (AMD EPYC).", "r²SCAN+rVV10 single point of a slab in our DFT code, 2 runs (112 to 136 atoms): 58 to 320 s each on 16 vCPUs (AMD EPYC, Intel Xeon).", "r²SCAN+rVV10 relaxation of a slab in our DFT code (24 atoms): 89 s on 16 vCPUs (AMD EPYC).", "r²SCAN+rVV10 single point of a slab in our DFT code (24 atoms): 77 s on 16 vCPUs (AMD EPYC)."]}